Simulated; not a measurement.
{"step": "CH2C(C)C* → CH2CC* + C*", "face": "Ru(0001)", "method": "r²SCAN+rVV10 single points in two plane-wave PAW programs, our DFT code and VASP 6.6.1 (at 600 eV, mostly on its GW or hard potentials, with real-space projectors and from a rough start in RPBE), on a saddle and the minima on its two sides, as rev-vdW-DF2 made them from a learned potential's path. They share the slab of 64 atoms, the k-mesh and the smearing. Both values are without spin, so that they can be compared. rev-vdW-DF2 found no moment at the saddle, though r²SCAN may have a lower, magnetic state. The minima needn't be the lowest states of the reactants and products, and a star marks what is adsorbed. This tests the programs, and says nothing of the functional's own error.", "bonded": {"before": "C to 3 Ru (×2); C to 1 Ru (×2)", "top": "C to 3 Ru (×2); C to 1 Ru", "after": "C to 3 Ru (×2); C to 1 Ru"}, "top_above_the_minimum_before_it_eV": {"our DFT code": 0.553, "VASP": 0.558, "difference": "0.005 eV, 0.9% of their mean size"}, "top_above_the_minimum_after_it_eV": {"our DFT code": 0.479, "VASP": 0.476, "difference": "0.003 eV, 0.6% of their mean size"}, "run_times": ["r²SCAN+rVV10 single point on a slab in our DFT code, with a search for lower electronic states, 3 runs (70 atoms): 120 to 136 s each on 16 vCPUs (AMD EPYC)."]}